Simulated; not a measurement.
{"material": "amorphous Ge₂₂Si₁₅Se₆₃", "family": "chalcogenide glasses", "design": {"Ge": 22, "As": 0, "Sb": 0, "Si": 15, "Ga": 0, "chalcogens": {"Se": 100}}, "nominal_atomic_percent": {"Ge": 22, "Si": 15, "Se": 63.0}, "method": "One small cell of this glass, which a learned potential quenched from the melt. r²SCAN-D3 in the DFT code relaxed the atoms without spin, in a cell whose volume the potential had set, and HSE06 was run on the result. A gap lies between a cell's highest filled and lowest empty levels at Γ. The gap without tail states leaves about four orbitals per hundred atoms out of each band. The formation energy is from the elements' crystals, with no correction. The quench is many orders of magnitude faster than any real melt's, and the glass has no hydrogen or pores, so a deposited film may be denser or lighter. This composition may crystallise or unmix when it is really melted. In tests r²SCAN-D3 lowered the potential's resting cells by 20 to 75 meV/atom, so the potential's structures are approximate.", "check_against_measurements": "None of these values has been checked against measurements.", "atoms_in_the_cell": {"Ge": 17, "Se": 50, "Si": 12}, "shows_crystalline_order": false, "formation_energy_ev_per_atom": -0.281, "r2scan_gap_ev": 1.074, "r2scan_gap_without_tail_states_ev": 1.779, "hse06_gap_ev": 1.538, "hse06_gap_without_tail_states_ev": 2.32, "relaxation": {"converged": true, "steps": 13, "energy_change_ev": -1.934, "largest_force_left_ev_per_angstrom": 0.048}, "structure_from_the_learned_potential": {"cubic_cell_side_angstrom": 13.496, "positions_angstrom": {"Ge": [[10.154, 3.031, 10.442], [6.888, 4.886, 9.544], [1.363, 3.534, 3.111], [9.925, 8.751, 1.934], [11.795, 11.58, 7.79], [6.665, 4.48, 12.91], [5.539, 7.711, 10.346], [6.133, 9.478, 13.264], [8.913, 10.535, 9.856], [13.155, 9.203, 9.94], [10.889, 9.137, 5.413], [2.767, 12.836, 13.423], [6.072, 11.572, 11.772], [5.44, 2.995, 6.46], [10.811, 12.815, 4.633], [1.558, 1.646, 0.056], [6.674, 7.772, 3.218]], "Se": [[0.921, 5.754, 3.812], [12.406, 4.124, 10.913], [10.535, 2.845, 8.1], [2.401, 3.16, 11.878], [3.206, 8.346, 9.63], [0.671, 9.217, 12.216], [3.968, 8.416, 13.371], [9.758, 0.902, 11.427], [11.882, 7.971, 3.508], [8.761, 4.869, 11.127], [4.948, 6.277, 2.483], [8.713, 6.439, 2.663], [12.82, 11.645, 9.891], [9.165, 1.029, 4.522], [13.429, 0.606, 12.048], [7.098, 2.981, 8.18], [6.542, 10.383, 9.635], [4.053, 4.871, 5.983], [0.759, 2.029, 8.622], [6.892, 9.864, 2.021], [3.446, 11.611, 11.304], [6.579, 3.064, 4.367], [1.291, 11.484, 1.246], [6.072, 12.292, 4.69], [13.242, 5.461, 7.414], [6.375, 8.484, 5.478], [11.641, 13.177, 2.434], [10.144, 8.452, 9.839], [12.738, 9.649, 6.736], [9.423, 11.022, 12.146], [13.431, 2.941, 1.361], [10.999, 4.296, 4.554], [9.65, 7.322, 6.293], [2.346, 13.153, 4.336], [9.606, 2.828, 1.158], [6.761, 6.898, 8.388], [6.416, 2.059, 12.442], [3.843, 10.921, 6.922], [8.102, 13.152, 1.14], [11.116, 7.809, 13.462], [0.644, 2.518, 5.143], [4.663, 12.617, 1.382], [4.037, 1.173, 7.152], [9.473, 12.037, 8.149], [5.028, 5.039, 11.033], [3.504, 9.615, 3.482], [3.58, 3.071, 2.475], [9.443, 10.836, 4.672], [12.431, 13.306, 6.286], [7.629, 7.685, 12.529]], "Si": [[3.019, 11.7, 2.695], [4.818, 4.43, 3.873], [8.442, 1.441, 13.244], [0.529, 2.415, 10.85], [12.615, 3.608, 8.596], [2.847, 9.36, 11.611], [5.018, 10.272, 5.079], [4.133, 12.877, 5.752], [9.635, 8.745, 12.069], [10.323, 6.443, 4.331], [13.159, 4.57, 5.307], [9.665, 0.837, 2.304]]}}, "structure_relaxed_by_dft": {"cubic_cell_side_angstrom": 13.496, "positions_angstrom": {"Ge": [[9.927, 2.965, 10.373], [6.675, 4.805, 9.643], [1.269, 3.916, 3.176], [9.858, 8.493, 1.707], [12.233, 11.498, 7.714], [6.655, 4.386, 13.053], [5.665, 7.816, 10.299], [6.074, 9.451, 13.226], [9.187, 10.154, 9.835], [0.356, 8.861, 9.663], [11.117, 9.377, 5.159], [2.881, 13.031, 13.178], [6.189, 11.55, 11.733], [5.312, 2.952, 6.631], [11.034, 13.076, 4.515], [1.362, 1.89, 0.379], [6.518, 7.837, 3.313]], "Se": [[1.098, 6.056, 4.264], [12.113, 4.066, 10.951], [10.241, 3.136, 8.035], [2.138, 3.145, 11.802], [2.981, 8.229, 9.512], [0.729, 9.2, 12.095], [4.007, 8.27, 13.305], [9.497, 0.829, 11.174], [11.859, 7.951, 3.332], [8.622, 4.775, 11.168], [4.921, 6.208, 2.612], [8.578, 6.43, 2.856], [0.123, 11.416, 9.54], [9.213, 1.099, 4.357], [13.051, 0.736, 12.513], [6.662, 2.706, 8.588], [6.827, 10.265, 9.565], [3.91, 4.84, 6.227], [0.301, 1.841, 8.813], [6.784, 9.786, 2.027], [3.754, 11.384, 11.176], [6.541, 3.18, 4.593], [1.358, 11.606, 1.054], [5.919, 12.278, 4.647], [13.234, 5.508, 7.685], [6.233, 8.592, 5.541], [11.975, 0.118, 2.402], [10.228, 8.004, 9.856], [13.093, 9.784, 6.269], [9.695, 10.635, 12.131], [13.388, 3.77, 1.348], [11.064, 4.474, 4.651], [9.762, 7.736, 6.253], [2.31, 13.26, 4.184], [9.612, 2.861, 0.906], [6.804, 6.697, 8.367], [6.26, 1.982, 12.608], [3.638, 10.967, 6.928], [8.477, 13.054, 0.986], [11.063, 7.239, 13.444], [0.53, 2.679, 5.138], [4.723, 12.703, 1.334], [4.087, 1.002, 7.278], [9.86, 11.553, 8.08], [5.003, 5.137, 11.249], [3.344, 9.698, 3.419], [3.476, 3.184, 2.697], [9.715, 11.078, 4.412], [12.393, 13.488, 6.384], [7.549, 7.575, 12.557]], "Si": [[3.024, 11.804, 2.525], [4.718, 4.48, 4.117], [8.352, 1.386, 13.145], [0.275, 2.245, 11.079], [12.392, 3.631, 8.666], [2.891, 9.236, 11.536], [4.792, 10.316, 5.063], [3.973, 12.889, 5.681], [9.682, 8.339, 12.049], [10.305, 6.575, 4.409], [13.219, 4.744, 5.523], [9.855, 0.956, 2.164]]}}, "run_times": ["a learned potential's quench at 0.5 K/ps in LAMMPS, 4 melts to a run, 4 runs (400 atoms): 4,178 to 6,254 s each on 4 vCPUs (AMD EPYC, Intel Xeon).", "a learned potential's quench of 6 small cells in LAMMPS (81 atoms): 227 s on 4 vCPUs (AMD EPYC).", "r²SCAN-D3 relaxation, 6 runs (79 to 81 atoms): 141 to 461 s each on 16 vCPUs (AMD EPYC, Intel Xeon).", "r²SCAN-D3 single point, 6 runs (79 to 81 atoms): 10 to 40 s each on 16 vCPUs (AMD EPYC).", "HSE06 single point, 6 runs (79 to 81 atoms): 32 to 104 s each on 16 vCPUs (AMD EPYC, Intel Xeon)."]}